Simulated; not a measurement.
{"material": "F-43m CdTe(110) on Pnma CaTiO₃(001)", "family": "junctions of semiconductors and insulators", "design": {"substrate": "CaTiO3", "film": "CdTe", "fit": 1}, "method": "One abrupt interface between two stoichiometric slabs in vacuum, at 0 K, with the film strained to the substrate. Indices are on the axes of each space group's standard setting. Each crystal was relaxed beforehand in r²SCAN+rVV10 in VASP. The learned potential PET-MAD ranked its faces and endings, and with D3 chose the arrangement, and but for magnetic metals and some other magnets set the film's thinning and inner displacements and each slab's far face, which DFT holds as they are. r²SCAN+rVV10 in our DFT code (PAW, 480 eV, dipole correction) relaxed up to 6 Å on each side of the interface, and the same atoms of each slab alone, for up to three pairs of endings. The values are those of the pair with the highest work of separation less the cost of its two cuts, which is the potential's less what the bare slabs gain in DFT. Band edges are those of the unstrained bulk crystals in HSE06, plus any spin–orbit shift from r²SCAN in VASP, lined up by the atoms' potentials in each slab's middle, and followed to the interface along any field there.", "check_against_measurements": {"summary": "The valence offsets were compared with published measurements on 103 pairs, whatever face was measured, and the conduction offsets on 40, many of them derived from measured gaps. They were 0.91 and 0.93 eV off (root mean square). Half of the valence offsets were within 0.38 eV, but 19 missed by over 1 eV, and the worst by 3.9 eV. Sorted afterwards, those with a face that is said to be made neutral by a partly filled plane, or with a warning of a field, did no better than predicting no change, and those with a gap of over 6 eV were about 1.2 eV off. The work and the dipole are unchecked. About a fifth of the library was added after this comparison: most of its magnets, ordered alloys and semimetals, every crystal of over 24 atoms, and those with Pr, Nd or a noble gas.", "properties": {"valence offset": {"bar": "missed, with a mean error in a change of 0.92 eV, against a bar of 0.35 and 1.76 for predicting no change", "least_change_taken_as_resolved": "0.95 eV"}, "conduction offset": {"bar": "missed, with a mean error in a change of 0.70 eV, against a bar of 0.35 and 1.42 for predicting no change", "least_change_taken_as_resolved": "0.95 eV"}}}, "known_limit": "Our DFT code often warns that a k-mesh, which is shifted off Γ, lacks the crystal's symmetry. For 107 bulk crystals with that warning, the HSE06 gaps were within 0.1 eV of VASP's. Its effect on the slabs is untested.", "warnings": ["Nothing tests how far the two crystals would react in time, or whether this interface could be grown. Other faces, endings or oxygen contents can give very different values."], "substrate": {"formula": "CaTiO3", "space_group": "Pnma", "lattice_lengths_A": [5.444, 7.62, 5.363], "face": "(001)", "cells_in_the_ending": 1, "outer_planes_before_relaxing": "O₂, O at 0.7 Å, Ca₂Ti₂ at 1.1 Å, O at 1.5 Å", "on_the_relaxed_bare_face": "each element's outermost atom lies at a depth of 0.0 Å for O, 0.7 Å for Ca and 0.9 Å for Ti", "hse06_gap_eV": 3.93, "r2scan_rvv10_gap_without_spin_orbit_coupling_eV": 2.82, "spin_orbit_coupling_included": false, "bare_ionisation_energy_eV": 7.32, "bare_electron_affinity_eV": 3.4}, "film": {"formula": "CdTe", "space_group": "F-43m", "lattice_lengths_A": [6.527, 6.527, 6.527], "face": "(110)", "cells_in_the_ending": 1, "outer_planes_before_relaxing": "CdTe, CdTe at 2.3 Å", "on_the_relaxed_bare_face": "each element's outermost atom lies at a depth of 0.0 Å for Te and 0.9 Å for Cd", "note": "The lattice lengths are the unstrained crystal's, and the bare levels the strained film's.", "hse06_gap_eV": 1.29, "r2scan_rvv10_gap_without_spin_orbit_coupling_eV": 1.17, "spin_orbit_coupling_included": true, "bare_ionisation_energy_eV": 5.37, "bare_electron_affinity_eV": 4.07}, "fit": "3 cells of CdTe(110) on 2 of CaTiO₃(001), with [1-1-2] along [010], in 83.0 Å² and 200 atoms; the film is strained by −3.7% and −4.7% in the plane and +4.4% along its normal", "values": {"valence_offset_eV": 2.65, "conduction_offset_eV": 0.02, "work_of_separation_J_per_m2": 0.38, "shortest_distance_across_A": 2.25, "interface_dipole_eV": 0.7, "alignment": "between types I and II, as the two conduction edges are nearly level"}, "standard_errors": {}, "definitions": {"valence_offset_eV": "The film's valence edge less the substrate's.", "conduction_offset_eV": "The film's conduction edge less the substrate's.", "work_of_separation_J_per_m2": "The energy to part the interface into two relaxed slabs, with the film still strained.", "shortest_distance_across_A": "The shortest distance between an atom of the substrate and one of the film.", "interface_dipole_eV": "How far joining raises the film's levels against the substrate's, from where a common vacuum level puts them."}, "search": ["the learned potential PET-MAD, with D3's dispersion, relaxed 32 placings, and has a work of separation of 0.43 J/m² for this one", "CaTiO₃ ends, before relaxing and in one cell of its face, in O₂, O at 0.7 Å, Ca₂Ti₂ at 1.1 Å, O at 1.5 Å", "CdTe ends, before relaxing and in one cell of its face, in CdTe, CdTe at 2.3 Å"], "other_endings": [], "bonding": "shortest distance across 2.25 Å (Cd–O, the film's atom first); contacts within 1.17 times their covalent radii and 0.7 Å of both atoms' shortest: Cd–O 2.4 per nm² at 2.25–2.28 Å, Te–Ti 2.4 per nm² at 3.08–3.45 Å, Te–Ca 2.4 per nm² at 3.14–3.26 Å", "structure": {"cell_A": [[0.0, 7.62, 0.0], [-10.888, 0.0, 0.0], [0.0, 0.0, 56.0]], "symbols": "O O O Ca Ti Ti Ca O O O O O O Ca Ti Ti Ca O O O O O O Ca Ti Ti Ca O O O O O O Ca Ti Ti Ca O O O O O O Ca Ti Ti Ca O O O O O O Ca Ti Ti Ca O O O O O O Ca Ti Ti Ca O O O O O O Ca Ti Ti Ca O O O O O O Ca Ti Ti Ca O O O O O O Ca Ti Ti Ca O O O O O O Ca Ti Ti Ca O O O O O O Ca Ti Ti Ca O O O O O O Ca Ti Ti Ca O O O O O O Ca Ti Ti Ca O O O Cd Te Cd Te Cd Te Cd Te Cd Te Cd Te Cd Te Cd Te Cd Te Cd Te Cd Te Cd Te Cd Te Cd Te Cd Te Cd Te Cd Te Cd Te Cd Te Cd Te Cd Te Cd Te Cd Te Cd Te Cd Te Cd Te Cd Te Cd Te Cd Te Cd Te", "substrate_atoms": 140, "positions_from_the_learned_potential_A": [[-3.67, 3.75, 7.05], [-3.67, 0.07, 7.05], [-5.63, 5.72, 7.52], [-2.52, 1.91, 7.96], [-5.16, 7.57, 7.98], [-5.16, 3.86, 7.98], [-2.56, 5.72, 7.75], [-0.17, 1.91, 7.99], [-1.64, 4.02, 9.06], [-1.63, 7.42, 9.06], [-4.39, 4.06, 9.61], [-4.39, 7.37, 9.6], [-2.87, 1.9, 10.24], [-0.21, 5.72, 10.63], [-2.65, 0.01, 10.61], [-2.65, 3.81, 10.61], [-5.2, 1.91, 10.69], [-2.61, 5.72, 11.03], [-1.15, 3.5, 11.76], [-1.15, 0.31, 11.76], [-3.86, 3.51, 12.2], [-3.86, 0.3, 12.2], [-5.34, 5.72, 12.91], [-2.5, 1.9, 13.28], [-5.44, 0.0, 13.32], [-5.44, 3.81, 13.32], [-2.95, 5.72, 13.36], [-0.1, 1.9, 13.73], [-1.58, 4.11, 14.44], [-1.58, 7.32, 14.44], [-4.3, 4.11, 14.88], [-4.3, 7.32, 14.88], [-2.82, 1.9, 15.59], [-0.22, 5.72, 15.96], [-2.72, 0.0, 16.0], [-2.72, 3.81, 16.0], [-5.22, 1.9, 16.04], [-2.62, 5.72, 16.41], [-1.14, 3.51, 17.12], [-1.14, 0.3, 17.12], [-3.86, 3.51, 17.56], [-3.86, 0.3, 17.56], [-5.34, 5.72, 18.27], [-2.5, 1.9, 18.64], [-5.44, 0.0, 18.68], [-5.44, 3.81, 18.68], [-2.95, 5.72, 18.73], [-0.1, 1.9, 19.09], [-1.56, 4.11, 19.78], [-1.56, 7.32, 19.78], [-4.29, 4.11, 20.25], [-4.28, 7.32, 20.24], [-2.82, 1.91, 20.95], [-0.25, 5.74, 21.31], [-2.75, 0.0, 21.39], [-2.78, 3.8, 21.36], [-5.2, 1.88, 21.34], [-2.58, 5.71, 21.75], [-1.04, 3.52, 22.35], [-1.04, 0.23, 22.36], [-3.75, 3.57, 22.96], [-3.83, 0.28, 22.92], [-5.24, 5.74, 23.73], [-2.84, 1.94, 24.28], [-5.62, 0.03, 24.0], [-5.65, 3.83, 24.0], [-2.88, 5.66, 24.03], [-10.71, 1.87, 24.34], [-1.56, 3.84, 25.03], [-1.86, 7.56, 24.86], [-9.12, 3.75, 7.05], [-9.12, 0.07, 7.05], [-0.18, 5.72, 7.52], [-7.96, 1.91, 7.96], [-10.6, 7.57, 7.98], [-10.6, 3.86, 7.98], [-8.0, 5.72, 7.75], [-5.61, 1.91, 7.99], [-7.08, 4.02, 9.06], [-7.08, 7.42, 9.06], [-9.84, 4.06, 9.61], [-9.84, 7.37, 9.6], [-8.32, 1.9, 10.24], [-5.65, 5.72, 10.63], [-8.09, 0.01, 10.61], [-8.09, 3.81, 10.61], [-10.64, 1.91, 10.69], [-8.05, 5.72, 11.03], [-6.59, 3.5, 11.76], [-6.59, 0.31, 11.76], [-9.31, 3.51, 12.2], [-9.31, 0.3, 12.2], [-10.79, 5.72, 12.91], [-7.94, 1.9, 13.28], [0.0, 0.0, 13.32], [0.0, 3.81, 13.32], [-8.39, 5.72, 13.36], [-5.54, 1.9, 13.73], [-7.02, 4.11, 14.44], [-7.02, 7.32, 14.44], [-9.75, 4.11, 14.88], [-9.75, 7.32, 14.88], [-8.27, 1.9, 15.59], [-5.67, 5.72, 15.96], [-8.17, 0.0, 16.0], [-8.17, 3.81, 16.0], [-10.66, 1.9, 16.04], [-8.07, 5.72, 16.41], [-6.59, 3.51, 17.12], [-6.59, 0.3, 17.12], [-9.31, 3.51, 17.56], [-9.31, 0.3, 17.56], [-10.79, 5.72, 18.27], [-7.94, 1.9, 18.64], [0.0, 0.0, 18.68], [0.0, 3.81, 18.68], [-8.39, 5.72, 18.73], [-5.54, 1.9, 19.09], [-7.01, 4.1, 19.8], [-6.98, 7.33, 19.82], [-9.71, 4.13, 20.27], [-9.72, 7.31, 20.26], [-8.29, 1.9, 20.99], [-5.64, 5.72, 21.31], [-8.23, 7.61, 21.4], [-8.19, 3.81, 21.36], [-10.66, 1.85, 21.36], [-7.95, 5.71, 21.76], [-6.45, 3.49, 22.4], [-6.52, 0.36, 22.5], [-9.21, 3.62, 22.99], [-9.2, 0.17, 22.97], [-10.8, 5.69, 23.79], [-8.27, 1.89, 24.23], [-0.3, 0.03, 24.08], [-0.16, 3.73, 23.88], [-8.41, 5.73, 24.01], [-5.2, 1.88, 24.67], [-7.13, 4.02, 24.89], [-7.04, 7.35, 25.09], [-1.24, 1.04, 48.1], [-3.85, 0.9, 48.95], [-0.89, 4.38, 46.4], [-0.06, 7.05, 46.21], [-0.97, 0.65, 43.88], [-3.75, 0.76, 43.89], [-4.6, 1.92, 41.48], [-0.12, 7.11, 41.48], [-0.97, 0.65, 39.07], [-3.75, 0.76, 39.07], [-0.97, 4.46, 36.66], [-0.12, 7.11, 36.66], [-0.97, 0.65, 34.25], [-3.75, 0.76, 34.25], [-0.97, 4.46, 31.84], [-0.12, 7.11, 31.84], [-0.82, 0.47, 29.2], [-3.68, 0.88, 29.27], [-1.3, 4.59, 27.13], [-10.52, 6.82, 26.95], [-8.5, 3.58, 48.1], [-0.22, 3.44, 48.95], [-8.15, 6.92, 46.4], [-7.32, 1.97, 46.21], [-8.23, 3.19, 43.88], [-0.12, 3.3, 43.89], [-0.97, 4.46, 41.48], [-7.38, 2.03, 41.48], [-8.23, 3.19, 39.07], [-0.12, 3.3, 39.07], [-8.23, 7.0, 36.66], [-7.38, 2.03, 36.66], [-8.23, 3.19, 34.25], [-0.12, 3.3, 34.25], [-8.23, 7.0, 31.84], [-7.38, 2.03, 31.84], [-8.52, 3.32, 29.68], [-0.36, 3.24, 29.41], [-7.71, 7.02, 27.22], [-7.85, 2.13, 27.32], [-4.87, 6.12, 48.1], [-7.48, 5.98, 48.95], [-4.52, 1.84, 46.4], [-3.69, 4.51, 46.21], [-4.6, 5.73, 43.88], [-7.38, 5.84, 43.89], [-8.23, 7.0, 41.48], [-3.75, 4.57, 41.48], [-4.6, 5.73, 39.07], [-7.38, 5.84, 39.07], [-4.6, 1.92, 36.66], [-3.75, 4.57, 36.66], [-4.6, 5.73, 34.25], [-7.38, 5.84, 34.25], [-4.6, 1.92, 31.84], [-3.75, 4.57, 31.84], [-4.47, 5.85, 29.48], [-7.24, 5.75, 29.6], [-5.15, 2.24, 27.18], [-4.1, 4.81, 26.91]], "relaxed_positions_A": [[-3.67, 3.75, 7.05], [-3.67, 0.07, 7.05], [-5.63, 5.72, 7.52], [-2.52, 1.91, 7.96], [-5.16, 7.57, 7.98], [-5.16, 3.86, 7.98], [-2.56, 5.72, 7.75], [-0.17, 1.91, 7.99], [-1.64, 4.02, 9.06], [-1.63, 7.42, 9.06], [-4.39, 4.06, 9.61], [-4.39, 7.37, 9.6], [-2.87, 1.9, 10.24], [-0.21, 5.72, 10.63], [-2.65, 0.01, 10.61], [-2.65, 3.81, 10.61], [-5.2, 1.91, 10.69], [-2.61, 5.72, 11.03], [-1.15, 3.5, 11.76], [-1.15, 0.31, 11.76], [-3.86, 3.51, 12.2], [-3.86, 0.3, 12.2], [-5.34, 5.72, 12.91], [-2.5, 1.9, 13.28], [-5.44, 0.0, 13.32], [-5.44, 3.81, 13.32], [-2.95, 5.72, 13.36], [-0.1, 1.9, 13.73], [-1.58, 4.11, 14.44], [-1.58, 7.32, 14.44], [-4.3, 4.11, 14.88], [-4.3, 7.32, 14.88], [-2.82, 1.9, 15.59], [-0.22, 5.72, 15.96], [-2.72, 0.0, 16.0], [-2.72, 3.81, 16.0], [-5.22, 1.9, 16.04], [-2.62, 5.72, 16.41], [-1.14, 3.51, 17.12], [-1.14, 0.3, 17.12], [-3.86, 3.51, 17.56], [-3.86, 0.3, 17.56], [-5.34, 5.72, 18.27], [-2.5, 1.9, 18.64], [-5.44, 0.0, 18.68], [-5.44, 3.81, 18.68], [-2.95, 5.72, 18.73], [-0.1, 1.9, 19.09], [-1.57, 4.11, 19.78], [-1.56, 7.32, 19.77], [-4.3, 4.11, 20.25], [-4.28, 7.32, 20.24], [-2.81, 1.91, 20.95], [-0.24, 5.73, 21.32], [-2.74, 0.01, 21.39], [-2.78, 3.81, 21.36], [-5.18, 1.88, 21.35], [-2.59, 5.71, 21.74], [-1.04, 3.52, 22.36], [-1.04, 0.23, 22.36], [-3.75, 3.57, 22.96], [-3.83, 0.28, 22.92], [-5.24, 5.74, 23.73], [-2.84, 1.94, 24.29], [-5.62, 0.03, 24.0], [-5.65, 3.82, 24.0], [-2.87, 5.66, 24.02], [-10.7, 1.87, 24.34], [-1.58, 3.83, 25.02], [-1.87, 7.57, 24.86], [-9.12, 3.75, 7.05], [-9.12, 0.07, 7.05], [-0.18, 5.72, 7.52], [-7.96, 1.91, 7.96], [-10.6, 7.57, 7.98], [-10.6, 3.86, 7.98], [-8.0, 5.72, 7.75], [-5.61, 1.91, 7.99], [-7.08, 4.02, 9.06], [-7.08, 7.42, 9.06], [-9.84, 4.06, 9.61], [-9.84, 7.37, 9.6], [-8.32, 1.9, 10.24], [-5.65, 5.72, 10.63], [-8.09, 0.01, 10.61], [-8.09, 3.81, 10.61], [-10.64, 1.91, 10.69], [-8.05, 5.72, 11.03], [-6.59, 3.5, 11.76], [-6.59, 0.31, 11.76], [-9.31, 3.51, 12.2], [-9.31, 0.3, 12.2], [-10.79, 5.72, 12.91], [-7.94, 1.9, 13.28], [0.0, 0.0, 13.32], [0.0, 3.81, 13.32], [-8.39, 5.72, 13.36], [-5.54, 1.9, 13.73], [-7.02, 4.11, 14.44], [-7.02, 7.32, 14.44], [-9.75, 4.11, 14.88], [-9.75, 7.32, 14.88], [-8.27, 1.9, 15.59], [-5.67, 5.72, 15.96], [-8.17, 0.0, 16.0], [-8.17, 3.81, 16.0], [-10.66, 1.9, 16.04], [-8.07, 5.72, 16.41], [-6.59, 3.51, 17.12], [-6.59, 0.3, 17.12], [-9.31, 3.51, 17.56], [-9.31, 0.3, 17.56], [-10.79, 5.72, 18.27], [-7.94, 1.9, 18.64], [0.0, 0.0, 18.68], [0.0, 3.81, 18.68], [-8.39, 5.72, 18.73], [-5.54, 1.9, 19.09], [-7.02, 4.1, 19.79], [-6.99, 7.33, 19.82], [-9.72, 4.13, 20.26], [-9.72, 7.3, 20.26], [-8.28, 1.91, 20.99], [-5.64, 5.72, 21.32], [-8.22, 7.6, 21.39], [-8.18, 3.8, 21.36], [-10.65, 1.85, 21.37], [-7.95, 5.71, 21.76], [-6.45, 3.49, 22.39], [-6.53, 0.37, 22.5], [-9.21, 3.62, 22.98], [-9.21, 0.16, 22.96], [-10.81, 5.68, 23.8], [-8.25, 1.88, 24.2], [-0.3, 0.03, 24.08], [-0.16, 3.73, 23.89], [-8.42, 5.73, 24.01], [-5.2, 1.88, 24.67], [-7.13, 4.03, 24.87], [-7.05, 7.35, 25.08], [-1.25, 1.04, 48.11], [-3.85, 0.91, 48.97], [-0.89, 4.39, 46.42], [-0.06, 7.06, 46.23], [-0.97, 0.66, 43.9], [-3.75, 0.77, 43.9], [-4.6, 1.93, 41.49], [-0.12, 7.12, 41.49], [-0.97, 0.66, 39.08], [-3.75, 0.77, 39.08], [-0.97, 4.47, 36.67], [-0.12, 7.12, 36.67], [-0.97, 0.66, 34.26], [-3.75, 0.77, 34.26], [-0.97, 4.47, 31.85], [-0.12, 7.12, 31.85], [-0.8, 0.46, 29.21], [-3.68, 0.9, 29.27], [-1.33, 4.58, 27.13], [-10.52, 6.79, 26.96], [-8.5, 3.58, 48.11], [-0.22, 3.45, 48.97], [-8.15, 6.93, 46.42], [-7.32, 1.98, 46.23], [-8.23, 3.2, 43.9], [-0.12, 3.31, 43.9], [-0.97, 4.47, 41.49], [-7.38, 2.04, 41.49], [-8.23, 3.2, 39.08], [-0.12, 3.31, 39.08], [-8.23, 7.01, 36.67], [-7.38, 2.04, 36.67], [-8.23, 3.2, 34.26], [-0.12, 3.31, 34.26], [-8.23, 7.01, 31.85], [-7.38, 2.04, 31.85], [-8.53, 3.32, 29.7], [-0.38, 3.24, 29.42], [-7.71, 7.09, 27.25], [-7.88, 2.21, 27.3], [-4.87, 6.12, 48.11], [-7.48, 5.99, 48.97], [-4.52, 1.85, 46.42], [-3.69, 4.52, 46.23], [-4.6, 5.74, 43.9], [-7.38, 5.85, 43.9], [-8.23, 7.01, 41.49], [-3.75, 4.58, 41.49], [-4.6, 5.74, 39.08], [-7.38, 5.85, 39.08], [-4.6, 1.93, 36.67], [-3.75, 4.58, 36.67], [-4.6, 5.74, 34.26], [-7.38, 5.85, 34.26], [-4.6, 1.93, 31.85], [-3.75, 4.58, 31.85], [-4.48, 5.88, 29.52], [-7.25, 5.77, 29.61], [-5.17, 2.28, 27.2], [-4.12, 4.86, 26.92]], "largest_force_eV_per_A": 0.058}, "run_times": ["structure search with the learned potential PET-MAD and D3 (200 atoms): 281 s on 16 vCPUs (Intel Xeon).", "r²SCAN+rVV10 potentials and edges of a bulk crystal in our DFT code, 2 runs (2 to 20 atoms): 4 to 10 s each on 16 vCPUs (AMD EPYC).", "HSE06 band edges of a bulk crystal in our DFT code (20 atoms): 12 s on 60 vCPUs (AMD EPYC).", "HSE06 band edges of a bulk crystal in our DFT code (2 atoms): 9 s on 16 vCPUs (AMD EPYC).", "r²SCAN+rVV10 relaxation of a slab in our DFT code, 3 runs (60 to 200 atoms): 57 to 890 s each on 16 vCPUs (AMD EPYC, Intel Xeon).", "r²SCAN+rVV10 single point of a slab in our DFT code, 3 runs (60 to 200 atoms): 108 to 658 s each on 16 vCPUs (AMD EPYC, Intel Xeon)."]}